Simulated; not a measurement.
{"series": "Paramagnetic Sb on a cation's site, where that cation's formal charge and the defect's charge add to 0, with S = 1/2", "what_changes": "the host or the site, and with them perhaps the atom that holds the spin", "about": "These values are gathered from the members' own records, and the series may have further members that aren't given here. A pair of members is compared in the methods that have both. The methods disagree on it if two put it in opposite orders, each by more than any stated margin, and it's otherwise too close to tell if one is within that margin. Signs are counted likewise. A percentage is null where the mean size is within the margin. Agreement between methods doesn't show that they're right.", "quantities": [{"quantity": "the isotropic hyperfine coupling of ¹²¹Sb, in MHz", "methods_and_checks": ["These are calculated by DFT in VASP, in HSE06, a dielectric-dependent PBE0, r²SCAN and PBEsol, all at HSE06's static structure, with no spin–orbit coupling. Even in the hybrids, a small isotropic part can be off by tens of per cent or more for that reason, as each record's tests on radicals show. Each cell has one k-point. For the same spin density a coupling goes as 1/S. Against measured couplings, HSE06's median error in size was 7% for nuclei other than transition-metal guests' own, which passed our check, and 39% for those, which missed it: d³ and d⁵ ions were too small, and the d⁷ and d⁸ ions of Co, Ni and Cu too large."], "members": [{"member": "Sb_Al(-3) in α-Al₂O₃", "note": "never the lowest charge", "HSE06": -402.0, "DD-PBE0": -437.0, "r²SCAN": -527.0}, {"member": "Sb_Y(-3) in bixbyite Y₂O₃", "note": "on site 2 of Y's 2 kinds (6 O at a mean 2.28 Å in the crystal); never the lowest charge", "HSE06": -436.0, "DD-PBE0": -430.0, "r²SCAN": -584.0}]}, {"quantity": "the net spin in the space that is nearer to the guest than to any other atom, in electrons", "methods_and_checks": ["These are calculated by DFT in VASP, in HSE06, a dielectric-dependent PBE0, r²SCAN and PBEsol, all at HSE06's static structure, with no spin–orbit coupling. Even in the hybrids, a small isotropic part can be off by tens of per cent or more for that reason, as each record's tests on radicals show. Each cell has one k-point. For the same spin density a coupling goes as 1/S. Against measured couplings, HSE06's median error in size was 7% for nuclei other than transition-metal guests' own, which passed our check, and 39% for those, which missed it: d³ and d⁵ ions were too small, and the d⁷ and d⁸ ions of Co, Ni and Cu too large."], "members": [{"member": "Sb_Al(-3) in α-Al₂O₃", "note": "never the lowest charge", "HSE06": 0.412, "DD-PBE0": 0.417, "r²SCAN": 0.409, "PBEsol": 0.379}, {"member": "Sb_Y(-3) in bixbyite Y₂O₃", "note": "on site 2 of Y's 2 kinds (6 O at a mean 2.28 Å in the crystal); never the lowest charge", "HSE06": 0.511, "DD-PBE0": 0.511, "r²SCAN": 0.502, "PBEsol": 0.469}], "agreement": {"margin": 0.02, "all methods": {"on_each_member's_sign": {"agree": 2, "disagree": 0}, "on_each_pair's_order": {"agree": 1, "disagree": 0}}, "DD-PBE0 against HSE06": {"on_each_member's_sign": {"agree": 2, "disagree": 0}, "on_each_pair's_order": {"agree": 1, "disagree": 0}, "mean_difference": 0.0025, "mean_absolute_difference_as_percent_of_the_mean_size": 0.5, "mean_absolute_difference_in_changes_between_members_as_percent_of_their_mean_size": 5.1}, "r²SCAN against HSE06": {"on_each_member's_sign": {"agree": 2, "disagree": 0}, "on_each_pair's_order": {"agree": 1, "disagree": 0}, "mean_difference": -0.006, "mean_absolute_difference_as_percent_of_the_mean_size": 1.3, "mean_absolute_difference_in_changes_between_members_as_percent_of_their_mean_size": 6.1}, "PBEsol against HSE06": {"on_each_member's_sign": {"agree": 2, "disagree": 0}, "on_each_pair's_order": {"agree": 1, "disagree": 0}, "mean_difference": -0.0375, "mean_absolute_difference_as_percent_of_the_mean_size": 8.1, "mean_absolute_difference_in_changes_between_members_as_percent_of_their_mean_size": 9.1}}}]}